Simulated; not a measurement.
{"subject": "Diffusion of Cu along the Σ5 (001) twist boundary of Ir (fcc)", "series": ["Solutes and the host's own atoms diffusing along the Σ5 (001) twist boundary of Ir (fcc), in which the moving element changes", "Diffusion of Cu along grain boundaries of Ir (fcc), in which the boundary changes", "Diffusion of Cu along the Σ5 (001) twist boundary of metals, in which the host changes"], "method": "Plane-wave PAW r²SCAN, at a cutoff of 570 eV, with no spin–orbit coupling, zero-point energy, tunnelling or entropy. The periodic cell has 140 sites and one defect, 8.6 Å from its images. Its size is fixed, as are the atoms at its second boundary, 13.7 Å away. The perfect crystal's cell has 108 sites, and meshes that are about as dense. A learned potential proposed the defect's forms and the hops between them, some of several atoms at once, within about 4.5 Å of the boundary. An optimiser of ours then relaxed on r²SCAN's forces the forms that might be lowest, and the forms and saddles of the lowest routes, aiming at 0.03 eV/Å, on 5 k-points and with a Gaussian smearing of 0.25 eV. Those runs had no spin. It passed by those of the host's hops that the potential, corrected by the case's DFT results, put about 0.3 eV or more under their route's top. Hops in which atoms pass from site to site in a ring round the cell were left out. Each relaxed hop was traced from end to end, in steps that move no atom by more than about 1 Å, so a short one may have no points but its ends and its top. No frequencies were calculated. Each energy is a single point on 28 k-points, with a search for lower electronic states, extrapolated from a smearing of 0.15 eV. There the program solves a few k-points and interpolates to the rest, and the search's trials take a coarser mesh. The other methods are such single points on r²SCAN's deciding structures, on 28 k-points, scaled to their own volume of Ir: PBEsol (360 eV, lengths × 0.9959) and RPBE (360 eV, lengths × 1.011). Lengths, charges and moments are r²SCAN's. A route is a chain of hops that carries Cu on without end, at least partly along the named direction, and its migration barrier is its highest point over that defect's lowest form. A guest and its vacancy or extra atom travel together, within about half the cell's width, so routes on which they part are left out. Each activation energy counts from the lowest state in its own cell, so where the boundary binds the mover it can have a higher one than the crystal and still carry more. An activation energy adds the cost of forming that defect from the lowest state of Cu in the same cell, with the host's atoms taken from or given to the perfect crystal.", "known_errors": "In random cases without a gap, a second search, twice as hard and on another potential, changed the easiest direction's value by 0.03 eV on average (2% of the mean value), and by over 0.1 eV in 4 of 32, and the other direction's by 0.02 eV on average (1% of the mean value), and by over 0.1 eV in 3 of 32. In tests, mostly of metals' grain boundaries, a new search in a cell of about twice the area changed the easiest direction's value by 0.15 eV on average (8% of the mean value), and by over 0.1 eV in 7 of 12, and the other direction's by 0.13 eV on average (6% of the mean value), and by over 0.1 eV in 3 of 11. One ordered boundary or interface at 0 K isn't a real one, which is more disordered and has many routes.", "lab_check": "This sort missed its lab check, of activation energies in metals. Differences between guests in one metal were off by 0.41 eV, or 148% of their measured size. Differences between metals' self-diffusion were off by 0.50 eV, or 54% of their measured size. Most guests' measurements are of the triple product, which includes segregation, and were compared with the route's top over the guest in the perfect crystal. The median of three of our higher-energy boundaries stood for a polycrystal. Each was taken in its easiest direction, though a real polycrystal needs the harder ones too.", "clean_boundary": {"method": "r²SCAN", "crystal": "fcc", "sigma": 5, "disorientation_deg": 36.87, "energy_J_m2": 1.34, "excess_volume_A": 0.26, "work_of_separation_J_m2": 4.97, "roomiest_hole_radius_A": 2.02, "roomiest_hole_radius_in_the_bulk_A": 1.92, "repeat_in_coincidence_cells": 1, "found_by": "A search of 1,067 trials on interatomic potentials, ranked by the learned PET-MAD, varied the grains' slide, the boundary's number of atoms and its repeat, at the crystal's composition. r²SCAN relaxed the lowest candidates, and this is the lowest of those that ended soundly, or the simplest that ties with it."}, "in_the_perfect_crystal": [{"defect": "Cu on a site", "searched": {"PET-MAD": {"starts": 5, "forms": 1}, "r²SCAN": {"forms": 1}}, "forms": [{"form": "A", "Cu": {"neighbours_A": {"Ir": [2.71, 2.71, 2.71, 2.71, 2.71, 2.71, 2.72, 2.72, 2.72, 2.72, 2.72, 2.72]}, "next_atom_beyond_those_A": 3.83, "Voronoi_volume_A3": 14.2, "from_the_nearest_Ir_site_A": 0.0, "Bader_charge_e": 0.39}, "over_the_lowest_form_eV": {"r²SCAN": 0.0}}], "lowest_form_over_the_lowest_state_of_Cu_here_eV": {"r²SCAN": 0.0, "PBEsol": 0.0, "RPBE": 0.0}}, {"defect": "Cu in place of Ir, with one Ir vacancy", "searched": {"PET-MAD": {"starts": 20, "forms": 4, "paths": 6}, "r²SCAN": {"forms": 3, "paths": 2}}, "forms": [{"form": "A", "Cu": {"neighbours_A": {"Ir": [2.71, 2.71, 2.71, 2.71, 2.71, 2.72, 2.72, 2.72, 2.72, 2.72, 2.73, 2.73]}, "next_atom_beyond_those_A": 3.83, "Voronoi_volume_A3": 14.2, "from_the_nearest_Ir_site_A": 0.01, "Bader_charge_e": 0.39}, "emptiest_Ir_site_before_it_was_emptied": {"neighbours_A": {"Ir": [2.72, 2.72, 2.72, 2.72, 2.72, 2.72, 2.72, 2.72, 2.72, 2.72, 2.72, 2.72]}, "next_atom_beyond_those_A": 3.84, "Voronoi_volume_A3": 14.2}, "nearest_atom_to_that_site_now_A": 2.67, "Cu_to_that_A": 4.7, "over_the_lowest_form_eV": {"r²SCAN": 0.0}}, {"form": "B", "Cu": {"neighbours_A": {"Ir": [2.67, 2.67, 2.67, 2.67, 2.69, 2.69, 2.75, 2.75, 2.75, 2.75, 2.8]}, "next_atom_beyond_those_A": 3.74, "Voronoi_volume_A3": 15.4, "from_the_nearest_Ir_site_A": 0.09, "Bader_charge_e": 0.38}, "emptiest_Ir_site_before_it_was_emptied": {"neighbours_A": {"Ir": [2.72, 2.72, 2.72, 2.72, 2.72, 2.72, 2.72, 2.72, 2.72, 2.72, 2.72, 2.72]}, "next_atom_beyond_those_A": 3.84, "Voronoi_volume_A3": 14.2}, "nearest_atom_to_that_site_now_A": 2.63, "Cu_to_that_A": 2.63, "over_the_lowest_form_eV": {"r²SCAN": 0.06}}], "lowest_form_over_the_lowest_state_of_Cu_here_eV": {"r²SCAN": 1.66, "PBEsol": 1.9, "RPBE": 1.57}, "main_hops": [{"hop": 1, "between_forms": ["B", "B"], "atoms_that_move_A": [["Cu", 2.54]], "Cu_at_the_top": {"neighbours_A": {"Ir": [2.43, 2.43, 2.43, 2.43]}, "next_atom_beyond_those_A": 2.98, "Voronoi_volume_A3": 17.5, "Bader_charge_e": 0.39}, "top_over_its_two_ends_eV": {"r²SCAN": [0.8, 0.8]}, "top_over_the_lowest_form_eV": {"r²SCAN": 0.86}}, {"hop": 2, "between_forms": ["B", "B"], "atoms_that_move_A": [["Ir", 2.68]], "Ir_at_the_top": {"neighbours_A": {"Cu": [2.42], "Ir": [2.45, 2.5, 2.55, 2.78, 2.78, 3.09, 3.09]}, "next_atom_beyond_those_A": 3.49, "Voronoi_volume_A3": 17.7, "Bader_charge_e": 0.03}, "top_over_its_two_ends_eV": {"r²SCAN": [2.3, 2.3]}, "top_over_the_lowest_form_eV": {"r²SCAN": 2.36}}], "lowest_route_in_any_direction": {"hops_in_a_repeat": 4, "repeat_A": 2.72, "highest_hop": 2, "migration_barrier_eV": {"r²SCAN": 2.36, "PBEsol": 2.46, "RPBE": 2.24}}}, {"defect": "Cu as an interstitial, or on a site beside an interstitial Ir atom", "not_calculated": "The learned potential put this defect's forms, and any routes that it found, over 1 eV above another's."}], "at_the_boundary": [{"defect": "Cu on a site", "searched": {"PET-MAD": {"starts": 36, "forms": 20}, "r²SCAN": {"forms": 12}}, "forms": [{"form": "A", "Cu": {"height_A": 1.15, "neighbours_A": {"Ir": [2.48, 2.65, 2.65, 2.67, 2.68, 2.69, 2.69, 2.72, 2.74, 2.78]}, "next_atom_beyond_those_A": 3.46, "Voronoi_volume_A3": 14.9, "from_the_nearest_Ir_site_A": 0.04, "Bader_charge_e": 0.35}, "over_the_lowest_form_eV": {"r²SCAN": 0.0}}, {"form": "B", "Cu": {"height_A": 3.12, "neighbours_A": {"Ir": [2.64, 2.64, 2.65, 2.65, 2.68, 2.68, 2.68, 2.68, 2.74, 2.74, 2.74, 2.74]}, "next_atom_beyond_those_A": 3.71, "Voronoi_volume_A3": 13.7, "from_the_nearest_Ir_site_A": 0.09, "Bader_charge_e": 0.38}, "over_the_lowest_form_eV": {"r²SCAN": 0.01}}], "lowest_form_over_the_lowest_state_of_Cu_here_eV": {"r²SCAN": 0.0, "PBEsol": 0.0, "RPBE": 0.0}}, {"defect": "Cu in place of Ir, with one Ir vacancy", "searched": {"PET-MAD": {"starts": 292, "forms": 353, "paths": 853}, "r²SCAN": {"forms": 49, "paths": 26, "further_tops_looked_at": 11}}, "forms": [{"form": "A", "Cu": {"height_A": 0.91, "neighbours_A": {"Ir": [2.69, 2.7, 2.72, 2.72, 2.73, 2.77, 2.79, 2.81, 2.85]}, "next_atom_beyond_those_A": 3.27, "Voronoi_volume_A3": 18.3, "from_the_nearest_Ir_site_A": 0.27, "Bader_charge_e": 0.38}, "emptiest_Ir_site_before_it_was_emptied": {"height_A": 1.17, "neighbours_A": {"Ir": [2.5, 2.66, 2.66, 2.67, 2.67, 2.69, 2.69, 2.73, 2.75, 2.79]}, "next_atom_beyond_those_A": 3.48, "Voronoi_volume_A3": 15.0}, "nearest_atom_to_that_site_now_A": 2.23, "Cu_to_that_A": 2.23, "over_the_lowest_form_eV": {"r²SCAN": 0.0}}, {"form": "B", "Cu": {"height_A": 0.92, "neighbours_A": {"Ir": [2.7, 2.7, 2.72, 2.73, 2.73, 2.76, 2.79, 2.81, 2.85]}, "next_atom_beyond_those_A": 3.28, "Voronoi_volume_A3": 18.3, "from_the_nearest_Ir_site_A": 0.27, "Bader_charge_e": 0.38}, "emptiest_Ir_site_before_it_was_emptied": {"height_A": 1.17, "neighbours_A": {"Ir": [2.51, 2.66, 2.66, 2.67, 2.67, 2.69, 2.69, 2.73, 2.75, 2.79]}, "next_atom_beyond_those_A": 3.49, "Voronoi_volume_A3": 15.0}, "nearest_atom_to_that_site_now_A": 2.24, "Cu_to_that_A": 2.24, "over_the_lowest_form_eV": {"r²SCAN": 0.01}}, {"form": "C", "Cu": {"height_A": 1.15, "neighbours_A": {"Ir": [2.48, 2.61, 2.64, 2.67, 2.67, 2.71, 2.73, 2.76, 2.76]}, "next_atom_beyond_those_A": 3.34, "Voronoi_volume_A3": 16.3, "from_the_nearest_Ir_site_A": 0.09, "Bader_charge_e": 0.35}, "emptiest_Ir_site_before_it_was_emptied": {"height_A": 1.17, "neighbours_A": {"Ir": [2.5, 2.66, 2.66, 2.67, 2.67, 2.69, 2.69, 2.74, 2.75, 2.78]}, "next_atom_beyond_those_A": 3.48, "Voronoi_volume_A3": 15.0}, "nearest_atom_to_that_site_now_A": 2.41, "Cu_to_that_A": 2.68, "over_the_lowest_form_eV": {"r²SCAN": 0.22}}, {"form": "D", "Cu": {"height_A": 1.15, "neighbours_A": {"Ir": [2.48, 2.61, 2.64, 2.67, 2.67, 2.71, 2.72, 2.77, 2.77]}, "next_atom_beyond_those_A": 3.35, "Voronoi_volume_A3": 16.3, "from_the_nearest_Ir_site_A": 0.09, "Bader_charge_e": 0.35}, "emptiest_Ir_site_before_it_was_emptied": {"height_A": 1.17, "neighbours_A": {"Ir": [2.5, 2.66, 2.66, 2.67, 2.67, 2.69, 2.69, 2.74, 2.75, 2.79]}, "next_atom_beyond_those_A": 3.48, "Voronoi_volume_A3": 15.0}, "nearest_atom_to_that_site_now_A": 2.41, "Cu_to_that_A": 2.69, "over_the_lowest_form_eV": {"r²SCAN": 0.22}}, {"form": "E", "Cu": {"height_A": 1.13, "neighbours_A": {"Ir": [2.46, 2.64, 2.65, 2.65, 2.67, 2.69, 2.71, 2.71, 2.72, 2.79]}, "next_atom_beyond_those_A": 3.76, "Voronoi_volume_A3": 14.9, "from_the_nearest_Ir_site_A": 0.07, "Bader_charge_e": 0.33}, "emptiest_Ir_site_before_it_was_emptied": {"height_A": 1.17, "neighbours_A": {"Ir": [2.5, 2.66, 2.66, 2.67, 2.67, 2.69, 2.69, 2.74, 2.75, 2.78]}, "next_atom_beyond_those_A": 3.48, "Voronoi_volume_A3": 15.0}, "nearest_atom_to_that_site_now_A": 2.37, "Cu_to_that_A": 3.45, "over_the_lowest_form_eV": {"r²SCAN": 0.22}}, {"form": "F", "Cu": {"height_A": 1.14, "neighbours_A": {"Ir": [2.48, 2.61, 2.64, 2.66, 2.67, 2.71, 2.73, 2.76, 2.77]}, "next_atom_beyond_those_A": 3.35, "Voronoi_volume_A3": 16.3, "from_the_nearest_Ir_site_A": 0.08, "Bader_charge_e": 0.35}, "emptiest_Ir_site_before_it_was_emptied": {"height_A": 1.17, "neighbours_A": {"Ir": [2.5, 2.66, 2.66, 2.67, 2.67, 2.69, 2.69, 2.73, 2.75, 2.79]}, "next_atom_beyond_those_A": 3.48, "Voronoi_volume_A3": 15.0}, "nearest_atom_to_that_site_now_A": 2.4, "Cu_to_that_A": 2.69, "over_the_lowest_form_eV": {"r²SCAN": 0.24}}, {"form": "G", "Cu": {"height_A": 1.14, "neighbours_A": {"Ir": [2.48, 2.61, 2.64, 2.66, 2.67, 2.71, 2.73, 2.76, 2.77]}, "next_atom_beyond_those_A": 3.34, "Voronoi_volume_A3": 16.3, "from_the_nearest_Ir_site_A": 0.09, "Bader_charge_e": 0.35}, "emptiest_Ir_site_before_it_was_emptied": {"height_A": 1.17, "neighbours_A": {"Ir": [2.5, 2.66, 2.66, 2.67, 2.67, 2.69, 2.69, 2.73, 2.75, 2.79]}, "next_atom_beyond_those_A": 3.48, "Voronoi_volume_A3": 15.0}, "nearest_atom_to_that_site_now_A": 2.4, "Cu_to_that_A": 2.69, "over_the_lowest_form_eV": {"r²SCAN": 0.24}}, {"form": "H", "Cu": {"height_A": 1.13, "neighbours_A": {"Ir": [2.46, 2.64, 2.65, 2.65, 2.68, 2.68, 2.71, 2.71, 2.72, 2.79]}, "next_atom_beyond_those_A": 3.76, "Voronoi_volume_A3": 14.9, "from_the_nearest_Ir_site_A": 0.07, "Bader_charge_e": 0.33}, "emptiest_Ir_site_before_it_was_emptied": {"height_A": 1.17, "neighbours_A": {"Ir": [2.5, 2.66, 2.66, 2.67, 2.67, 2.69, 2.69, 2.73, 2.75, 2.79]}, "next_atom_beyond_those_A": 3.48, "Voronoi_volume_A3": 15.0}, "nearest_atom_to_that_site_now_A": 2.37, "Cu_to_that_A": 3.45, "over_the_lowest_form_eV": {"r²SCAN": 0.26}}], "lowest_form_over_the_lowest_state_of_Cu_here_eV": {"r²SCAN": 1.32, "PBEsol": 1.5, "RPBE": 1.14}, "main_hops": [{"hop": 1, "between_forms": ["D", "C"], "atoms_that_move_A": [["Cu", 2.63]], "Cu_at_the_top": {"height_A": 0.94, "neighbours_A": {"Ir": [2.48, 2.48, 2.5, 2.5]}, "next_atom_beyond_those_A": 2.98, "Voronoi_volume_A3": 18.1, "Bader_charge_e": 0.37}, "top_over_its_two_ends_eV": {"r²SCAN": [0.28, 0.28]}, "top_over_the_lowest_form_eV": {"r²SCAN": 0.5}}, {"hop": 2, "between_forms": ["F", "G"], "atoms_that_move_A": [["Cu", 2.64]], "Cu_at_the_top": {"height_A": 0.93, "neighbours_A": {"Ir": [2.48, 2.48, 2.5, 2.5]}, "next_atom_beyond_those_A": 2.97, "Voronoi_volume_A3": 18.1, "Bader_charge_e": 0.37}, "top_over_its_two_ends_eV": {"r²SCAN": [0.28, 0.28]}, "top_over_the_lowest_form_eV": {"r²SCAN": 0.53}}, {"hop": 3, "between_forms": ["one that isn't listed", "one that isn't listed"], "atoms_that_move_A": [["Ir", 1.62]], "Ir_at_the_top": {"height_A": 0.95, "neighbours_A": {"Ir": [2.48, 2.52, 2.56, 2.59, 2.68, 2.85]}, "next_atom_beyond_those_A": 3.16, "Voronoi_volume_A3": 17.4, "Bader_charge_e": 0.03}, "top_over_the_lowest_form_eV": {"r²SCAN": 1.01}}, {"hop": 4, "between_forms": ["one that isn't listed", "one that isn't listed"], "atoms_that_move_A": [["Ir", 1.61]], "Ir_at_the_top": {"height_A": 0.95, "neighbours_A": {"Ir": [2.48, 2.52, 2.56, 2.59, 2.68, 2.85]}, "next_atom_beyond_those_A": 3.16, "Voronoi_volume_A3": 17.4, "Bader_charge_e": 0.03}, "top_over_the_lowest_form_eV": {"r²SCAN": 1.02}}, {"hop": 5, "between_forms": ["one that isn't listed", "H"], "atoms_that_move_A": [["Ir", 1.63]], "Ir_at_the_top": {"height_A": 0.95, "neighbours_A": {"Ir": [2.48, 2.52, 2.56, 2.59, 2.69, 2.85]}, "next_atom_beyond_those_A": 3.16, "Voronoi_volume_A3": 17.5, "Bader_charge_e": 0.03}, "top_over_the_lowest_form_eV": {"r²SCAN": 1.04}}, {"hop": 6, "between_forms": ["H", "C"], "atoms_that_move_A": [["Ir", 2.27]], "Ir_at_the_top": {"height_A": 0.11, "neighbours_A": {"Ir": [2.58, 2.61, 2.64], "Cu": [2.71]}, "next_atom_beyond_those_A": 3.03, "Voronoi_volume_A3": 19.1, "Bader_charge_e": 0.01}, "top_over_its_two_ends_eV": {"r²SCAN": [0.83, 0.87]}, "top_over_the_lowest_form_eV": {"r²SCAN": 1.09}}, {"hop": 7, "between_forms": ["E", "F"], "atoms_that_move_A": [["Ir", 2.27]], "Ir_at_the_top": {"height_A": 0.11, "neighbours_A": {"Ir": [2.58, 2.6, 2.63], "Cu": [2.71]}, "next_atom_beyond_those_A": 3.04, "Voronoi_volume_A3": 19.1, "Bader_charge_e": 0.01}, "top_over_its_two_ends_eV": {"r²SCAN": [0.87, 0.85]}, "top_over_the_lowest_form_eV": {"r²SCAN": 1.09}}, {"hop": 8, "between_forms": ["one that isn't listed", "D"], "atoms_that_move_A": [["Ir", 2.27]], "Ir_at_the_top": {"height_A": 0.13, "neighbours_A": {"Ir": [2.58, 2.61, 2.64], "Cu": [2.72]}, "next_atom_beyond_those_A": 3.01, "Voronoi_volume_A3": 19.0, "Bader_charge_e": 0.01}, "top_over_the_lowest_form_eV": {"r²SCAN": 1.09}}, {"hop": 9, "between_forms": ["one that isn't listed", "G"], "atoms_that_move_A": [["Ir", 2.27]], "Ir_at_the_top": {"height_A": 0.13, "neighbours_A": {"Ir": [2.58, 2.61, 2.63], "Cu": [2.72]}, "next_atom_beyond_those_A": 3.01, "Voronoi_volume_A3": 19.0, "Bader_charge_e": 0.01}, "top_over_the_lowest_form_eV": {"r²SCAN": 1.11}}], "lowest_route_along_[310]": {"hops_in_a_repeat": 18, "repeat_A": {"[310]": 6.08, "[-130]": 0.0}, "highest_hop": 8, "migration_barrier_eV": {"r²SCAN": 1.09, "PBEsol": 1.02, "RPBE": 1.06}}, "lowest_route_along_[-130]": {"hops_in_a_repeat": 18, "repeat_A": {"[310]": 0.0, "[-130]": 6.08}, "highest_hop": 9, "migration_barrier_eV": {"r²SCAN": 1.11, "PBEsol": 1.03, "RPBE": 1.08}}}, {"defect": "Cu as an interstitial, or on a site beside an interstitial Ir atom", "searched": {"PET-MAD": {"starts": 260, "forms": 132, "paths": 1623}, "r²SCAN": {"forms": 28, "paths": 22, "further_tops_looked_at": 22}}, "forms": [{"form": "A", "Cu": {"height_A": 0.96, "neighbours_A": {"Ir": [2.31, 2.37, 2.37, 2.45, 2.45, 2.52, 2.52]}, "next_atom_beyond_those_A": 2.95, "Voronoi_volume_A3": 12.8, "from_the_nearest_Ir_site_A": 1.46, "Bader_charge_e": 0.28}, "host_atoms_well_off_their_sites": 4, "over_the_lowest_form_eV": {"r²SCAN": 0.0}}, {"form": "B", "Cu": {"height_A": 0.96, "neighbours_A": {"Ir": [2.31, 2.37, 2.37, 2.45, 2.45, 2.52, 2.52]}, "next_atom_beyond_those_A": 2.95, "Voronoi_volume_A3": 12.8, "from_the_nearest_Ir_site_A": 1.46, "Bader_charge_e": 0.28}, "host_atoms_well_off_their_sites": 4, "over_the_lowest_form_eV": {"r²SCAN": 0.01}}, {"form": "C", "Cu": {"height_A": 0.95, "neighbours_A": {"Ir": [2.31, 2.37, 2.37, 2.44, 2.45, 2.52, 2.52]}, "next_atom_beyond_those_A": 2.95, "Voronoi_volume_A3": 12.8, "from_the_nearest_Ir_site_A": 1.46, "Bader_charge_e": 0.28}, "host_atoms_well_off_their_sites": 4, "over_the_lowest_form_eV": {"r²SCAN": 0.01}}, {"form": "D", "Cu": {"height_A": 0.01, "neighbours_A": {"Ir": [2.26, 2.26, 2.33, 2.33, 2.48, 2.49, 2.54, 2.55]}, "next_atom_beyond_those_A": 3.0, "Voronoi_volume_A3": 11.4, "from_the_nearest_Ir_site_A": 1.92, "Bader_charge_e": 0.2}, "over_the_lowest_form_eV": {"r²SCAN": 0.89}}, {"form": "E", "Cu": {"height_A": 1.06, "neighbours_A": {"Ir": [2.45, 2.49, 2.51, 2.51, 2.52, 2.63, 2.75, 2.78, 2.97, 3.09]}, "next_atom_beyond_those_A": 3.12, "Voronoi_volume_A3": 14.2, "from_the_nearest_Ir_site_A": 0.53, "Bader_charge_e": 0.35}, "Ir_atom_farthest_off_a_site": {"height_A": 0.56, "neighbours_A": {"Ir": [2.4, 2.52, 2.53, 2.55, 2.58, 2.59, 2.6, 2.61, 2.77, 3.12]}, "next_atom_beyond_those_A": 3.53, "Voronoi_volume_A3": 13.6, "from_the_nearest_Ir_site_A": 1.51}, "Cu_to_that_A": 4.11, "host_atoms_well_off_their_sites": 3, "over_the_lowest_form_eV": {"r²SCAN": 0.99}}, {"form": "F", "Cu": {"height_A": 1.06, "neighbours_A": {"Ir": [2.45, 2.49, 2.51, 2.51, 2.52, 2.63, 2.75, 2.79, 2.97]}, "next_atom_beyond_those_A": 3.09, "Voronoi_volume_A3": 14.2, "from_the_nearest_Ir_site_A": 0.53, "Bader_charge_e": 0.35}, "Ir_atom_farthest_off_a_site": {"height_A": 0.57, "neighbours_A": {"Ir": [2.4, 2.53, 2.53, 2.55, 2.58, 2.58, 2.6, 2.61, 2.79, 3.12]}, "next_atom_beyond_those_A": 3.53, "Voronoi_volume_A3": 13.6, "from_the_nearest_Ir_site_A": 1.51}, "Cu_to_that_A": 4.11, "host_atoms_well_off_their_sites": 3, "over_the_lowest_form_eV": {"r²SCAN": 1.0}}, {"form": "G", "Cu": {"height_A": 0.69, "neighbours_A": {"Ir": [2.44, 2.45, 2.46, 2.48, 2.57, 2.68, 2.69, 2.7]}, "next_atom_beyond_those_A": 2.98, "Voronoi_volume_A3": 14.1, "from_the_nearest_Ir_site_A": 0.97, "Bader_charge_e": 0.33}, "Ir_atom_farthest_off_a_site": {"height_A": 0.58, "neighbours_A": {"Ir": [2.39, 2.54, 2.55, 2.57, 2.59, 2.6, 2.6, 2.79], "Cu": [2.44]}, "next_atom_beyond_those_A": 3.14, "Voronoi_volume_A3": 13.4, "from_the_nearest_Ir_site_A": 1.51}, "Cu_to_that_A": 2.44, "host_atoms_well_off_their_sites": 2, "over_the_lowest_form_eV": {"r²SCAN": 1.04}}], "lowest_form_over_the_lowest_state_of_Cu_here_eV": {"r²SCAN": 1.77, "PBEsol": 1.83, "RPBE": 1.69}, "main_hops": [{"hop": 1, "between_forms": ["one that isn't listed", "one that isn't listed"], "atoms_that_move_A": [["Ir", 1.5], ["Ir", 0.99], ["Cu", 0.98]], "Cu_at_the_top": {"height_A": 0.49, "neighbours_A": {"Ir": [2.36, 2.39, 2.4, 2.5, 2.51, 2.58, 2.6, 2.63, 2.72]}, "next_atom_beyond_those_A": 3.31, "Voronoi_volume_A3": 13.0, "Bader_charge_e": 0.29}, "top_over_the_lowest_form_eV": {"r²SCAN": 1.21}}, {"hop": 2, "between_forms": ["A", "E"], "atoms_that_move_A": [["Ir", 1.67], ["Cu", 1.5], ["Ir", 0.99], ["Ir", 0.96]], "Cu_at_the_top": {"height_A": 1.21, "neighbours_A": {"Ir": [2.4, 2.43, 2.46, 2.52, 2.53, 2.54, 2.58, 2.78, 2.88]}, "next_atom_beyond_those_A": 3.18, "Voronoi_volume_A3": 13.5, "Bader_charge_e": 0.33}, "top_over_its_two_ends_eV": {"r²SCAN": [1.21, 0.22]}, "top_over_the_lowest_form_eV": {"r²SCAN": 1.21}}, {"hop": 3, "between_forms": ["B", "F"], "atoms_that_move_A": [["Ir", 1.67], ["Cu", 1.5], ["Ir", 0.99], ["Ir", 0.97]], "Cu_at_the_top": {"height_A": 1.21, "neighbours_A": {"Ir": [2.4, 2.42, 2.45, 2.52, 2.54, 2.55, 2.58, 2.78, 2.89]}, "next_atom_beyond_those_A": 3.18, "Voronoi_volume_A3": 13.5, "Bader_charge_e": 0.33}, "top_over_its_two_ends_eV": {"r²SCAN": [1.2, 0.22]}, "top_over_the_lowest_form_eV": {"r²SCAN": 1.22}}, {"hop": 4, "between_forms": ["one that isn't listed", "one that isn't listed"], "atoms_that_move_A": [["Ir", 1.52], ["Ir", 1.0], ["Cu", 0.99]], "Cu_at_the_top": {"height_A": 0.48, "neighbours_A": {"Ir": [2.36, 2.39, 2.4, 2.49, 2.51, 2.57, 2.61, 2.63, 2.72]}, "next_atom_beyond_those_A": 3.3, "Voronoi_volume_A3": 13.0, "Bader_charge_e": 0.29}, "top_over_the_lowest_form_eV": {"r²SCAN": 1.23}}, {"hop": 5, "between_forms": ["one that isn't listed", "one that isn't listed"], "atoms_that_move_A": [["Ir", 1.5], ["Ir", 0.99], ["Cu", 0.96]], "Cu_at_the_top": {"height_A": 0.49, "neighbours_A": {"Ir": [2.36, 2.39, 2.4, 2.5, 2.51, 2.58, 2.61, 2.63, 2.72]}, "next_atom_beyond_those_A": 3.29, "Voronoi_volume_A3": 13.0, "Bader_charge_e": 0.29}, "top_over_the_lowest_form_eV": {"r²SCAN": 1.23}}, {"hop": 6, "between_forms": ["one that isn't listed", "C"], "atoms_that_move_A": [["Ir", 1.66], ["Cu", 1.5], ["Ir", 0.99], ["Ir", 0.95]], "Cu_at_the_top": {"height_A": 1.21, "neighbours_A": {"Ir": [2.41, 2.43, 2.46, 2.52, 2.55, 2.55, 2.58, 2.76, 2.89]}, "next_atom_beyond_those_A": 3.18, "Voronoi_volume_A3": 13.5, "Bader_charge_e": 0.33}, "top_over_the_lowest_form_eV": {"r²SCAN": 1.23}}, {"hop": 7, "between_forms": ["D", "G"], "atoms_that_move_A": [["Ir", 1.52], ["Ir", 0.99], ["Cu", 0.98]], "Cu_at_the_top": {"height_A": 0.48, "neighbours_A": {"Ir": [2.36, 2.39, 2.4, 2.49, 2.51, 2.58, 2.6, 2.63, 2.71]}, "next_atom_beyond_those_A": 3.31, "Voronoi_volume_A3": 13.0, "Bader_charge_e": 0.29}, "top_over_its_two_ends_eV": {"r²SCAN": [0.34, 0.2]}, "top_over_the_lowest_form_eV": {"r²SCAN": 1.23}}, {"hop": 8, "between_forms": ["one that isn't listed", "D"], "atoms_that_move_A": [["Ir", 1.52], ["Ir", 1.02], ["Cu", 0.98]], "Cu_at_the_top": {"height_A": 0.49, "neighbours_A": {"Ir": [2.36, 2.39, 2.4, 2.5, 2.5, 2.58, 2.61, 2.63, 2.72]}, "next_atom_beyond_those_A": 3.29, "Voronoi_volume_A3": 13.0, "Bader_charge_e": 0.29}, "top_over_the_lowest_form_eV": {"r²SCAN": 1.23}}], "lowest_route_along_[310]": {"hops_in_a_repeat": 8, "repeat_A": {"[310]": 6.08, "[-130]": 0.0}, "highest_hop": 7, "migration_barrier_eV": {"r²SCAN": 1.23, "PBEsol": 1.25, "RPBE": 1.1}}, "lowest_route_along_[-130]": {"hops_in_a_repeat": 18, "repeat_A": {"[310]": 0.0, "[-130]": 6.08}, "highest_hop": 8, "migration_barrier_eV": {"r²SCAN": 1.23, "PBEsol": 1.25, "RPBE": 1.1}}}], "result": {"in the perfect crystal": {"carried_in_r²SCAN_by": "Cu in place of Ir, with one Ir vacancy", "activation_energy_eV": {"r²SCAN": 4.02, "PBEsol": 4.36, "RPBE": 3.81}}, "along [310]": {"carried_in_r²SCAN_by": "Cu in place of Ir, with one Ir vacancy", "activation_energy_eV": {"r²SCAN": 2.41, "PBEsol": 2.52, "RPBE": 2.2}}, "along [-130]": {"carried_in_r²SCAN_by": "Cu in place of Ir, with one Ir vacancy", "activation_energy_eV": {"r²SCAN": 2.43, "PBEsol": 2.54, "RPBE": 2.22}}, "segregation_energy_eV_negative_if_bound": {"r²SCAN": -0.27, "PBEsol": -0.29, "RPBE": -0.25}, "easiest_top_over_the_lowest_state_in_the_perfect_crystal_eV": {"r²SCAN": 2.15, "PBEsol": 2.23, "RPBE": 1.95}, "easiest_direction_less_the_perfect_crystal_eV": {"r²SCAN": -1.61, "PBEsol": -1.84, "RPBE": -1.61}, "agreement": "The methods agree on the sign. In r²SCAN, PBEsol and RPBE the activation energy is lower along the boundary. They span 0.23 eV, or 12% of the largest.", "with_the_segregation_energy_counted": {"about": "That difference plus the segregation energy is the change in the activation energy of the flux of Cu, while it's dilute and in equilibrium with the perfect crystal. A strongly bound one soon fills its sites, and then gains less.", "easiest_direction_less_the_perfect_crystal_eV": {"r²SCAN": -1.87, "PBEsol": -2.13, "RPBE": -1.86}, "agreement": "The methods agree on the sign. In r²SCAN, PBEsol and RPBE that flux has a lower activation energy along the boundary. They span 0.27 eV, or 13% of the largest."}, "log10_rates": {"about": "The common logarithm of (kT/h) exp(−E/kT), per second, with that activation energy as E. The prefactor is assumed, and entropies and correlation are left out, so it may be off by a few powers of ten.", "at_100_C": {"easiest direction": {"r²SCAN": -19.7, "PBEsol": -21.1, "RPBE": -16.8, "spread": 4.3}, "perfect crystal": {"r²SCAN": -41.4, "PBEsol": -46.0, "RPBE": -38.6, "spread": 7.4}}, "at_400_C": {"easiest direction": {"r²SCAN": -4.9, "PBEsol": -5.7, "RPBE": -3.3, "spread": 2.4}, "perfect crystal": {"r²SCAN": -17.0, "PBEsol": -19.5, "RPBE": -15.4, "spread": 4.1}}}}, "structures": {"of": "Cu in place of Ir, with one Ir vacancy, at the boundary, relaxed in r²SCAN", "cell_A": [[6.0794, 6.0794, 0.0], [-6.0794, 6.0794, 0.0], [-1.2228, -2.4329, 27.4378]], "boundary_at_z_A": 13.72, "symbols": "Ir Ir Ir Ir Ir Ir Ir Ir Ir Ir Ir Ir Ir Ir Ir Ir Ir Ir Ir Ir Ir Ir Ir Ir Ir Ir Ir Ir Ir Ir Ir Ir Ir Ir Ir Ir Ir Ir Ir Ir Ir Ir Ir Ir Ir Ir Ir Ir Ir Ir Ir Ir Ir Ir Ir Ir Ir Ir Ir Ir Ir Ir Ir Ir Ir Ir Ir Ir Ir Ir Ir Ir Ir Ir Ir Ir Ir Ir Ir Ir Ir Ir Ir Ir Ir Ir Ir Ir Ir Ir Ir Ir Ir Ir Ir Ir Ir Ir Ir Ir Ir Ir Ir Ir Ir Ir Ir Ir Ir Ir Ir Ir Ir Ir Ir Ir Ir Ir Ir Ir Ir Ir Ir Ir Ir Ir Ir Ir Ir Ir Ir Ir Ir Ir Ir Ir Ir Ir Cu", "lowest_form_A": [[-0.0, 0.0, 0.86], [2.44, 1.23, 1.17], [3.64, 4.85, 1.17], [4.85, 2.44, 1.17], [1.23, 3.64, 1.17], [4.26, -0.62, 26.27], [-0.62, 1.84, 26.27], [0.59, -1.84, 26.27], [3.05, 3.05, 26.27], [1.82, 0.61, 26.57], [-0.0, 6.08, 0.86], [2.44, 7.31, 1.17], [3.64, 10.93, 1.17], [4.85, 8.52, 1.17], [1.23, 9.71, 1.17], [4.26, 5.46, 26.27], [-0.62, 7.92, 26.27], [0.59, 4.24, 26.27], [3.05, 9.13, 26.27], [1.82, 6.69, 26.57], [0.61, 1.82, 3.0], [5.48, 4.27, 3.01], [1.82, 5.48, 3.01], [4.27, 0.61, 3.01], [3.04, 3.04, 3.05], [1.21, 3.66, 4.95], [2.44, 1.21, 4.95], [3.65, 4.88, 4.96], [4.88, 2.44, 4.95], [0.01, 0.0, 4.95], [5.47, 4.25, 6.88], [0.63, 1.83, 6.87], [3.04, 3.05, 6.89], [1.84, 5.48, 6.89], [4.26, 0.63, 6.88], [0.02, 0.02, 8.8], [1.22, 3.66, 8.8], [4.89, 2.44, 8.81], [3.66, 4.89, 8.8], [2.45, 1.21, 8.8], [3.05, 3.05, 10.68], [1.85, -0.61, 10.76], [5.49, 4.27, 10.74], [0.63, 1.82, 10.74], [4.27, 0.58, 10.77], [4.86, 2.44, 12.55], [2.48, 1.24, 12.58], [3.64, 4.85, 12.55], [1.24, 3.66, 12.53], [0.02, -0.0, 12.81], [3.02, 3.04, 14.62], [1.79, 0.57, 14.85], [0.53, 4.27, 14.85], [-0.63, 1.8, 14.9], [4.84, 3.63, 16.69], [1.21, 2.42, 16.69], [3.64, 1.2, 16.69], [2.44, -1.24, 16.68], [-0.01, -0.01, 16.75], [3.02, 3.02, 18.63], [4.23, -0.62, 18.63], [0.58, 4.23, 18.63], [-0.62, 1.82, 18.64], [1.82, 0.59, 18.64], [4.86, 3.65, 20.55], [2.42, -1.22, 20.56], [3.64, 1.22, 20.56], [1.2, 2.41, 20.57], [-0.02, -0.01, 20.56], [3.02, 3.03, 22.49], [-0.62, 1.81, 22.49], [0.61, -1.83, 22.49], [4.25, -0.61, 22.49], [1.81, 0.6, 22.5], [4.86, 3.64, 24.39], [2.42, -1.21, 24.43], [3.63, 1.21, 24.43], [1.21, 2.42, 24.44], [0.0, -0.0, 24.44], [0.61, 7.89, 3.0], [5.48, 10.35, 3.01], [1.82, 11.55, 3.01], [4.27, 6.69, 3.01], [3.04, 9.12, 3.05], [1.21, 9.73, 4.95], [2.44, 7.29, 4.95], [3.65, 10.96, 4.95], [4.88, 8.52, 4.95], [0.01, 6.09, 4.95], [5.47, 10.35, 6.88], [0.64, 7.91, 6.87], [3.06, 9.13, 6.88], [1.83, 11.54, 6.88], [4.28, 6.7, 6.88], [0.01, 6.09, 8.8], [1.22, 9.74, 8.8], [4.89, 8.53, 8.81], [3.66, 10.97, 8.82], [2.45, 7.31, 8.81], [3.08, 9.18, 10.73], [1.82, 5.5, 10.73], [5.45, 10.38, 10.78], [0.63, 7.91, 10.74], [4.3, 6.71, 10.74], [4.85, 8.57, 12.57], [2.48, 7.34, 12.56], [1.27, 9.73, 12.56], [0.04, 6.08, 12.79], [3.02, 9.07, 14.63], [1.78, 6.65, 14.88], [0.6, 10.33, 14.88], [-0.62, 7.85, 14.87], [4.26, 5.47, 14.88], [4.82, 9.73, 16.67], [1.21, 8.49, 16.7], [3.62, 7.29, 16.71], [2.4, 4.82, 16.69], [-0.05, 6.05, 16.73], [3.02, 9.11, 18.63], [4.22, 5.46, 18.64], [0.6, 10.31, 18.63], [-0.62, 7.9, 18.64], [1.8, 6.67, 18.64], [4.85, 9.72, 20.56], [2.42, 4.84, 20.56], [3.63, 7.29, 20.56], [1.19, 8.49, 20.57], [-0.01, 6.06, 20.57], [3.02, 9.11, 22.48], [-0.62, 7.89, 22.49], [0.61, 4.24, 22.49], [4.25, 5.47, 22.49], [1.81, 6.68, 22.5], [4.85, 9.72, 24.39], [2.43, 4.87, 24.43], [3.63, 7.29, 24.44], [1.21, 8.5, 24.44], [0.0, 6.07, 24.44], [4.2, -0.63, 14.63]], "top_of_the_easiest_route_A": [[-0.0, 0.0, 0.86], [2.44, 1.23, 1.17], [3.64, 4.85, 1.17], [4.85, 2.44, 1.17], [1.23, 3.64, 1.17], [4.26, -0.62, 26.27], [-0.62, 1.84, 26.27], [0.59, -1.84, 26.27], [3.05, 3.05, 26.27], [1.82, 0.61, 26.57], [-0.0, 6.08, 0.86], [2.44, 7.31, 1.17], [3.64, 10.93, 1.17], [4.85, 8.52, 1.17], [1.23, 9.71, 1.17], [4.26, 5.46, 26.27], [-0.62, 7.92, 26.27], [0.59, 4.24, 26.27], [3.05, 9.13, 26.27], [1.82, 6.69, 26.57], [0.62, 1.82, 3.0], [5.48, 4.28, 3.01], [1.83, 5.48, 3.01], [4.28, 0.62, 3.01], [3.05, 3.05, 3.05], [1.23, 3.66, 4.96], [2.46, 1.22, 4.96], [3.67, 4.89, 4.96], [4.89, 2.45, 4.95], [0.02, 0.01, 4.95], [5.48, 4.26, 6.89], [0.65, 1.85, 6.87], [3.06, 3.08, 6.89], [1.86, 5.5, 6.89], [4.28, 0.65, 6.88], [0.04, 0.04, 8.82], [1.24, 3.68, 8.81], [4.92, 2.46, 8.82], [3.69, 4.9, 8.82], [2.47, 1.24, 8.81], [3.08, 3.06, 10.71], [1.86, -0.57, 10.74], [5.53, 4.3, 10.75], [0.65, 1.84, 10.77], [4.3, 0.62, 10.76], [4.91, 2.49, 12.57], [2.53, 1.24, 12.6], [3.67, 4.88, 12.55], [1.29, 3.66, 12.55], [0.05, 0.07, 12.83], [3.0, 3.01, 14.65], [0.43, 4.25, 14.84], [-0.65, 1.76, 14.91], [3.84, -0.82, 13.59], [4.8, 3.6, 16.68], [1.18, 2.4, 16.68], [3.6, 1.16, 16.71], [2.4, -1.26, 16.7], [-0.02, -0.03, 16.74], [2.99, 3.0, 18.62], [4.2, -0.64, 18.62], [0.56, 4.21, 18.64], [-0.64, 1.8, 18.63], [1.79, 0.58, 18.63], [4.85, 3.63, 20.55], [2.4, -1.24, 20.56], [3.62, 1.2, 20.56], [1.18, 2.4, 20.57], [-0.04, -0.02, 20.56], [3.01, 3.02, 22.48], [-0.64, 1.8, 22.49], [0.6, -1.85, 22.49], [4.23, -0.62, 22.48], [1.8, 0.59, 22.49], [4.85, 3.64, 24.39], [2.42, -1.22, 24.43], [3.62, 1.2, 24.43], [1.21, 2.41, 24.44], [-0.0, -0.01, 24.43], [0.62, 7.9, 3.0], [5.48, 10.36, 3.01], [1.82, 11.56, 3.01], [4.28, 6.69, 3.01], [3.05, 9.13, 3.05], [1.23, 9.74, 4.96], [2.46, 7.3, 4.95], [3.67, 10.97, 4.95], [4.9, 8.53, 4.96], [0.02, 6.1, 4.96], [5.49, 10.37, 6.88], [0.65, 7.93, 6.87], [3.08, 9.14, 6.88], [1.85, 11.56, 6.88], [4.3, 6.72, 6.89], [0.04, 6.12, 8.8], [1.25, 9.76, 8.8], [4.92, 8.54, 8.81], [3.69, 10.99, 8.82], [2.48, 7.32, 8.82], [3.11, 9.19, 10.72], [1.85, 5.52, 10.74], [5.5, 10.4, 10.75], [0.67, 7.95, 10.76], [4.33, 6.74, 10.77], [4.87, 8.69, 12.61], [2.5, 7.37, 12.58], [1.35, 9.82, 12.58], [0.06, 6.1, 12.77], [3.02, 9.1, 14.68], [1.74, 6.64, 14.87], [0.55, 10.29, 14.88], [-0.7, 7.77, 14.88], [4.25, 5.46, 14.88], [4.79, 9.7, 16.69], [1.16, 8.46, 16.69], [3.59, 7.28, 16.7], [2.37, 4.8, 16.67], [-0.08, 6.0, 16.72], [2.99, 9.08, 18.63], [4.2, 5.44, 18.62], [0.58, 10.29, 18.63], [-0.65, 7.88, 18.62], [1.78, 6.65, 18.63], [4.83, 9.7, 20.56], [2.42, 4.83, 20.55], [3.6, 7.28, 20.55], [1.16, 8.47, 20.56], [-0.03, 6.03, 20.56], [3.0, 9.1, 22.48], [-0.63, 7.88, 22.49], [0.6, 4.23, 22.49], [4.23, 5.46, 22.48], [1.8, 6.67, 22.49], [4.85, 9.72, 24.39], [2.42, 4.86, 24.43], [3.62, 7.28, 24.43], [1.21, 8.49, 24.44], [-0.0, 6.07, 24.43], [1.82, 0.48, 14.86]]}, "run_times": ["search for forms and paths on the learned potential PET-MAD, 24 runs (107 to 141 atoms): 2 to 801 s each on 8 vCPUs (AMD EPYC, Intel Xeon).", "search for forms and paths on the learned potential PET-MAD, 2 runs (139 to 141 atoms): 3,318 to 9,045 s each on 16 vCPUs (AMD EPYC).", "force constants on the learned potential PET-MAD, from which DFT's optimiser starts, 43 runs (139 to 141 atoms): 42 to 249 s each on 8 vCPUs (AMD EPYC, Intel Xeon).", "r²SCAN relaxations of forms, paths and saddles in the DFT code, 48 runs (139 to 141 atoms): 14 to 193 s each on one H100.", "r²SCAN single point, with a search for lower electronic states, in the DFT code, 34 runs (139 to 141 atoms): 62 to 92 s each on one H100.", "PBEsol stresses of the perfect crystal, for its lattice, in the DFT code (1 atoms): 5 s on 16 vCPUs (AMD EPYC).", "PBEsol single point, with a search for lower electronic states, in the DFT code, 14 runs (139 to 141 atoms): 24 to 41 s each on one H100.", "RPBE stresses of the perfect crystal, for its lattice, in the DFT code (1 atoms): 5 s on 16 vCPUs (AMD EPYC).", "RPBE single point, with a search for lower electronic states, in the DFT code, 14 runs (139 to 141 atoms): 25 to 37 s each on one H100.", "r²SCAN single point, with a search for lower electronic states, in the DFT code, 2 runs (108 to 140 atoms): 49 to 59 s each on one H200.", "r²SCAN relaxations of forms, paths and saddles in the DFT code, 5 runs (107 to 108 atoms): 470 to 850 s each on 8 vCPUs (AMD EPYC 9755).", "r²SCAN single point, with a search for lower electronic states, in the DFT code, 5 runs (107 to 108 atoms): 399 to 514 s each on 16 vCPUs (AMD EPYC).", "PBEsol single point, with a search for lower electronic states, in the DFT code, 4 runs (107 to 108 atoms): 206 to 289 s each on 8 vCPUs (AMD EPYC, AMD EPYC 9755).", "RPBE single point, with a search for lower electronic states, in the DFT code, 4 runs (107 to 108 atoms): 249 to 327 s each on 8 vCPUs (AMD EPYC)."]}